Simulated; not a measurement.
{"property": "how strain changes a point defect's energies", "host": "anatase TiO2", "formula": "TiO2", "defect": "Mg on a site of Ti", "symbol": "Mg_Ti", "method": "Plane-wave PAW DFT, in a supercell of 162 sites with one k-point away from Γ, Gaussian smearing of 0.01 eV and no symmetry, at 0 K and without vibrations, dispersion or spin–orbit coupling. Each charge starts from its own lowest site, structure and spin, which a search of many sites, rebonded shapes and random moves had found in r²SCAN and HSE06, without strain and with an older build. HSE06 relaxed the atoms to 0.005 eV/Å without strain, and to 0.01 at each strain of the series. DD-r²SCAN and r²SCAN each moved the atoms again, without strain. Each method has its own lattice and elastic constants, and its cutoff's middle is 510 eV in HSE06, 570 eV in DD-r²SCAN and 570 eV in r²SCAN. DD-r²SCAN is a dielectric-dependent global hybrid on r²SCAN, whose 16.6% of exact exchange is the inverse of r²SCAN's optical permittivity. Each relaxed cell was searched for lower electronic states. A strained one starts from the unstrained structure and magnetic order, so another form may come lower under strain. Dipoles come from the stress less the perfect supercell's, averaged over the defect's own symmetry. Charged formation energies have Kumagai and Oba's correction, with r²SCAN's static permittivity and its slope in the strain. Their dipoles take the band edge's own slope, in place of the program's estimated offset.", "known_error": "Against measurements, and as a share of their mean size, HSE06 missed the volumes of 12 dopants in Si, Ge, GaAs and diamond by 20% on average, the pressure shifts of 16 levels in Si, Ge, GaAs and InP by 19%, and the traceless dipoles of 6 defects in Si and diamond by 26%, with every clear sign right. Most of those levels' shifts are largely the band's own. No other host was checked, and so no oxide or nitride.", "definitions": "Strain and stress are positive in tension. The conventional cell's a lies along x and its b in the plane of x and y, and tensors are listed as xx, yy, zz, yz, xz and xy. The elastic dipole is minus the formation energy's slope in the strain, with the atoms' chemical potentials fixed. The relaxation volume is that energy's slope in the pressure, where 1 Å³ is 6.24 meV/GPa. It's the crystal's change of volume at a fixed number of sites. An atom's listed neighbours are only its nearest, and may leave out bonds that are over about a tenth longer. A charged defect's values depend on where its electrons go, and have the Fermi level tied to the valence band's top unless they name the conduction band. Where a strain splits either edge, dipoles and slopes take its mean, while the series takes the highest valence state and the lowest conduction one. Under biaxial strain the crystal is a film on the named plane with a free face, and under uniaxial stress a bar along the named direction with free sides, both by linear elasticity. The values hold only for the printed form and its copies under the host's symmetry. Any form on an unlike site or along an unlike bond wasn't strained, though it can lie close in energy and have slopes of the other sign.", "notes": ["This host's static permittivity grows quickly under tension, and its inverse is extrapolated linearly, so charged states' values there are less sure.", "By the search it can also take the charge 0, +1 and +2, at which it wasn't strained."], "host_crystal": {"space_group": "I4_1/amd", "a_b_c_Å": {"HSE06": [3.759, 3.759, 9.586], "DD-r²SCAN": [3.758, 3.758, 9.541], "r²SCAN": [3.777, 3.777, 9.581]}, "volume_per_atom_Å3": {"HSE06": 11.29, "DD-r²SCAN": 11.23, "r²SCAN": 11.39}, "bulk_modulus_GPa": {"HSE06": 201, "DD-r²SCAN": 204, "r²SCAN": 189}, "elastic_constants_in_HSE06_GPa": {"C11": 371, "C12": 164, "C13": 159, "C33": 227, "C44": 53, "C66": 67}, "band_gap_eV": {"HSE06": 3.71, "DD-r²SCAN": 4.0, "r²SCAN": 2.52}, "gap_under_pressure_meV_per_GPa": {"HSE06": -1.3, "DD-r²SCAN": -1.5, "r²SCAN": -3.4}, "dipole_to_add_per_unit_charge_for_the_conduction_band_in_HSE06_eV": [3.4, 3.4, -2.6, 0.0, 0.0, 0.0]}, "states": [{"charge": -2, "net_spin_μB": 0, "structure_in_HSE06": {"point_group_within_0.1_Å": "-42m", "in_words": "One Mg has 6 O at 2.00 to 2.10 Å, and lies on a site of Ti, which in the perfect crystal has 6 neighbours at a mean 1.94 Å.", "nearest_atoms_Å": ["Mg 0.00 0.00 0.00", "O 1.95 0.00 0.47", "O 0.00 -1.95 -0.47", "O -1.95 0.00 0.47", "O 0.00 1.95 -0.47", "O 0.00 0.00 -2.10", "O 0.00 0.00 2.10"]}, "Bader_charges_and_volumes_in_HSE06": "Mg +1.76 e and 4.4 Å³; the perfect host's O -1.23 e and 13.6 Å³; the perfect host's Ti +2.45 e and 6.8 Å³", "elastic_dipole_eV": {"HSE06": [9.1, 9.1, 1.7, 0.0, 0.0, 0.0], "DD-r²SCAN": [8.6, 8.6, 1.1, 0.0, 0.0, 0.0], "r²SCAN": [8.0, 8.0, 0.6, 0.0, 0.0, 0.0]}, "relaxation_volume_Å3": {"HSE06": 3.6, "DD-r²SCAN": 3.0, "r²SCAN": 2.6}, "relaxation_volume_with_the_Fermi_level_at_the_conduction_band_Å3": {"HSE06": 4.1, "DD-r²SCAN": 3.5, "r²SCAN": 3.7}, "slopes_of_the_formation_energy": {"meV_per_%_of_biaxial_strain": {"(0 0 1)": {"HSE06": -159, "DD-r²SCAN": -156, "r²SCAN": -152}}, "meV_per_%_of_strain_under_uniaxial_stress": {"[1 0 0]": {"HSE06": -63, "DD-r²SCAN": -63, "r²SCAN": -62}}}}], "agreement_of_the_methods": "Each of the defect's volumes and slopes has 3 methods. Of the 4 that aren't close to zero, they agree on every sign, and their range is a median 9% of the largest size.", "series_in_HSE06": {"hydrostatic_pressure": {"volume_change_%": [-1.5, 0.0, 1.5], "pressure_GPa": [3.09, 0.0, -2.93], "band_gap_eV": [3.703, 3.708, 3.711], "charge_-2": {"change_in_formation_energy_meV": [66, 0, -76], "mean_distance_from_Mg_to_its_6_nearest_O_Å": [2.022, 2.037, 2.052]}}, "biaxial_strain_on_(0 0 1)": {"strain_%": [-2.0, -1.0, 0.0, 1.0, 2.0], "stress_GPa": [-6.25, -3.12, 0.0, 3.17, 6.36], "volume_change_per_unit_strain": 0.6, "band_gap_eV": [3.934, 3.819, 3.708, 3.61, 3.522], "rise_of_the_valence_top_beyond_its_mean_slope_meV": [-16, -7, 0, -5, -17], "charge_-2": {"change_in_formation_energy_meV": [325, 166, 0, -158, -319], "mean_distance_from_Mg_to_its_6_nearest_O_Å": [2.027, 2.031, 2.037, 2.043, 2.05]}}, "uniaxial_stress_along_[1 0 0]": {"strain_%": [-1.0, 0.0, 1.0], "stress_GPa": [-2.52, 0.0, 2.47], "volume_change_per_unit_strain": 0.24, "band_gap_eV": [3.755, 3.708, 3.671], "rise_of_the_valence_top_beyond_its_mean_slope_meV": [-5, 0, -3], "charge_-2": {"change_in_formation_energy_meV": [72, 0, -59], "mean_distance_from_Mg_to_its_6_nearest_O_Å": [2.035, 2.037, 2.039]}}}, "run_times": ["HSE06 relaxation and search for lower states of the perfect supercell, in the DFT code (162 atoms): 39 s on one H200.", "HSE06 relaxation and search for lower states, in the DFT code (162 atoms): 39 s on one H200.", "HSE06 relaxations and searches for lower states under strain of the perfect supercell, in the DFT code, 3 runs (162 atoms): 61 to 113 s each on one H200.", "HSE06 relaxations and searches for lower states under strain, in the DFT code (162 atoms): 219 s on one H200.", "DD-r²SCAN relaxation and search for lower states of the perfect supercell, in the DFT code (162 atoms): 51 s on one H200.", "DD-r²SCAN relaxation and search for lower states, in the DFT code (162 atoms): 47 s on one H200.", "r²SCAN relaxation and search for lower states of the perfect supercell, in the DFT code (162 atoms): 199 s on 8 vCPUs (AMD EPYC).", "r²SCAN relaxation and search for lower states, in the DFT code (162 atoms): 577 s on 8 vCPUs (Intel Xeon)."]}